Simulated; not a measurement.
{"material": "I4₁/amd Sn(110) on Pnma Sb₂Se₃(100)", "family": "metals on semiconductors and insulators", "design": {"substrate": "Sb2Se3", "film": "Sn", "fit": 1}, "method": "One abrupt interface between two stoichiometric slabs in vacuum, at 0 K, with the film strained to the substrate. Indices are on the axes of each space group's standard setting. Each crystal was relaxed beforehand in r²SCAN+rVV10 in VASP. The learned potential PET-MAD ranked its faces and endings, and with D3 chose the arrangement, and but for magnetic metals and some other magnets set the film's thinning and inner displacements and each slab's far face, which DFT holds as they are. r²SCAN+rVV10 in our DFT code (PAW, 480 eV, dipole correction) relaxed up to 6 Å on each side of the interface, and the same atoms of each slab alone, for up to three pairs of endings. The values are those of the pair with the highest work of separation less the cost of its two cuts, which is the potential's less what the bare slabs gain in DFT. Band edges are those of the unstrained bulk crystals in HSE06, plus any spin–orbit shift from r²SCAN in VASP, lined up by the atoms' potentials in each slab's middle, and followed to the interface along any field there.", "check_against_measurements": {"summary": "The barriers were compared with published measurements on 249 pairs, whatever face was measured and with a pair's two barriers related by its measured gap, and were 0.45 eV off for electrons and 0.53 for holes (root mean square), with the largest misses on wide gaps. Their differences between two substrates under one metal beat predicting none, though for electrons only narrowly without the gaps of over 5 eV, but those between two metals on one substrate didn't: they were 0.44 eV off against 0.38, though 70% of those measured at 0.2 eV or more had the right sign. The works were compared with those of 62 pairs, mostly from liquid drops on ceramics or glass and then raised by 28% (the median by which the solid metals' calculated surface energies exceed their liquids' measured surface tensions), and were 0.76 J/m² too high on average, most of all on nitrides, SiC and diamond, and their differences were worse than predicting none (1.04 against 0.54 J/m²). The dipole is unchecked. Where two metals' barriers were calculated to differ by 0.65 eV or more, the measured difference was typically a third of that, so a ranking of metals is the calculation's, and may not hold in real contacts. The 25 electron barriers that were calculated at 0.6 eV or less, with 1.5 eV or more for holes, were 0.5 eV too low on average. About a fifth of the library was added after this comparison: most of its magnets, ordered alloys and semimetals, every crystal of over 24 atoms, and those with Pr, Nd or a noble gas. Eleven electron barriers with those metals, seven of them Cr's, were then 0.77 eV off, or 0.43 without Cr on BN, which was 2.2 eV too low. Three more were stopped unfinished.", "properties": {"electron barrier": {"bar": "missed, with an error in a change of substrate of 0.63 eV, against a bar of 0.40 and 1.31 for predicting no change", "least_change_taken_as_resolved": "0.65 eV"}, "hole barrier": {"bar": "missed, with an error in a change of substrate of 0.80 eV, against a bar of 0.40 and 1.71 for predicting no change", "least_change_taken_as_resolved": "0.8 eV"}}, "failed": {"a barrier's change between two metals on one substrate": "an error of 0.44 eV, against a bar of 0.40 and 0.38 for predicting no change", "work of separation": "an error in a change of 1.04 J/m², against a bar of 0.45 and 0.54 for predicting no change"}}, "known_limit": "Against measurements of liquid metals on crystals with a gap, this method's works of separation did worse than predicting no change. They are those of ideal, clean faces, and can be many times the measured ones, above all on diamond, SiC and nitrides.", "warnings": ["Nothing tests how far the two crystals would react in time, or whether this interface could be grown. Other faces, endings or oxygen contents can give very different values."], "caution": "Some of these results are doubtful; see the notes after them.", "substrate": {"formula": "Sb2Se3", "space_group": "Pnma", "lattice_lengths_A": [11.993, 3.991, 11.636], "face": "(100)", "cells_in_the_ending": 1, "outer_planes_before_relaxing": "Se, SbSe at 0.9 Å, SbSe at 2.0 Å, SbSe at 3.0 Å", "on_the_relaxed_bare_face": "each element's outermost atom lies at a depth of 0.0 Å for Se and 0.9 Å for Sb", "hse06_gap_eV": 1.34, "r2scan_rvv10_gap_without_spin_orbit_coupling_eV": 1.12, "spin_orbit_coupling_included": true, "bare_ionisation_energy_eV": 5.47, "bare_electron_affinity_eV": 4.13}, "film": {"formula": "Sn", "space_group": "I4_1/amd", "lattice_lengths_A": [5.836, 5.836, 3.185], "face": "(110)", "cells_in_the_ending": 1, "outer_planes_before_relaxing": "Sn, Sn at 2.1 Å", "note": "The lattice lengths are the unstrained crystal's, and the bare levels the strained film's.", "bare_work_function_eV": 4.55}, "fit": "7 cells of Sn(110) on 2 of Sb₂Se₃(100), with [1-10] along [010], in 92.9 Å² and 122 atoms; the film is strained by +4.4% and −3.3% in the plane and +0.1% along its normal", "values": {"electron_barrier_eV": 0.17, "hole_barrier_eV": 1.17, "work_of_separation_J_per_m2": 0.42, "shortest_distance_across_A": 2.78, "interface_dipole_eV": 0.25}, "standard_errors": {}, "definitions": {"electron_barrier_eV": "The substrate's conduction edge less the Fermi level.", "hole_barrier_eV": "The Fermi level less the substrate's valence edge.", "work_of_separation_J_per_m2": "The energy to part the interface into two relaxed slabs, with the film still strained.", "shortest_distance_across_A": "The shortest distance between an atom of the substrate and one of the film.", "interface_dipole_eV": "How far joining raises the film's levels against the substrate's, from where a common vacuum level puts them."}, "search": ["the learned potential PET-MAD, with D3's dispersion, relaxed 32 placings, and has a work of separation of 0.37 J/m² for this one", "Sb₂Se₃ ends, before relaxing and in one cell of its face, in Se, SbSe at 0.9 Å, SbSe at 2.0 Å, SbSe at 3.0 Å", "Sn ends, before relaxing and in one cell of its face, in Sn, Sn at 2.1 Å"], "other_endings": [], "bonding": "shortest distance across 2.78 Å (Sn–Se, the film's atom first); contacts within 1.17 times their covalent radii and 0.7 Å of both atoms' shortest: Sn–Se 2.2 per nm² at 2.78–2.87 Å", "structure": {"cell_A": [[-7.983, 0.0, 0.0], [-3.991, -11.636, 0.0], [0.0, 0.0, 50.4]], "symbols": "Se Sb Se Se Sb Sb Se Se Sb Se Se Sb Se Se Sb Sb Se Se Sb Se Se Sb Se Se Sb Sb Se Se Sb Se Se Sb Se Se Sb Sb Se Se Sb Se Se Sb Se Se Sb Sb Se Se Sb Se Se Sb Se Se Sb Sb Se Se Sb Se Se Sb Se Se Sb Sb Se Se Sb Se Se Sb Se Se Sb Sb Se Se Sb Se Sn Sn Sn Sn Sn Sn Sn Sn Sn Sn Sn Sn Sn Sn Sn Sn Sn Sn Sn Sn Sn Sn Sn Sn Sn Sn Sn Sn Sn Sn Sn Sn Sn Sn Sn Sn Sn Sn Sn Sn Sn Sn", "substrate_atoms": 80, "positions_from_the_learned_potential_A": [[-6.99, -9.42, 7.52], [-5.0, -11.11, 8.4], [-5.0, -6.36, 8.34], [-6.99, -1.55, 9.52], [-6.99, -7.59, 9.58], [-4.99, -3.76, 10.5], [-4.99, -10.14, 10.77], [-6.99, -5.22, 11.6], [-6.99, -0.42, 11.85], [-4.99, -2.25, 12.67], [-6.99, -8.07, 13.63], [-4.99, -6.26, 14.41], [-4.99, -11.0, 14.62], [-6.99, -4.33, 15.51], [-6.99, -9.64, 15.79], [-4.99, -2.0, 16.51], [-4.99, -7.3, 16.79], [-6.99, -0.63, 17.68], [-6.99, -5.38, 17.89], [-4.99, -3.57, 18.67], [-6.99, -9.39, 19.62], [-4.99, -11.2, 20.4], [-4.99, -6.45, 20.62], [-6.99, -1.49, 21.5], [-6.99, -7.81, 21.79], [-4.99, -3.82, 22.5], [-4.99, -10.15, 22.78], [-6.99, -5.18, 23.67], [-6.99, -0.44, 23.89], [-4.99, -2.25, 24.67], [-7.0, -8.04, 25.62], [-5.01, -6.1, 26.36], [-4.98, -10.91, 26.67], [-6.98, -4.35, 27.46], [-6.97, -9.45, 27.81], [-4.99, -1.51, 28.33], [-4.99, -7.3, 28.77], [-6.96, -0.49, 29.8], [-7.01, -5.42, 29.86], [-5.01, -3.63, 30.56], [-10.98, -9.42, 7.52], [-8.99, -11.11, 8.4], [-8.99, -6.36, 8.34], [-2.99, -1.55, 9.52], [-3.0, -7.59, 9.58], [-8.99, -3.76, 10.5], [-8.98, -10.14, 10.77], [-3.0, -5.22, 11.6], [-3.0, -0.42, 11.85], [-1.0, -2.25, 12.67], [-2.99, -8.07, 13.63], [-8.98, -6.26, 14.41], [-8.98, -11.0, 14.62], [-2.99, -4.33, 15.51], [-10.98, -9.64, 15.79], [-1.0, -2.0, 16.51], [-8.98, -7.3, 16.79], [-2.99, -0.63, 17.68], [-2.99, -5.38, 17.89], [-8.98, -3.57, 18.67], [-10.98, -9.39, 19.62], [-8.98, -11.2, 20.4], [-8.98, -6.45, 20.62], [-2.99, -1.49, 21.5], [-2.99, -7.81, 21.79], [-8.98, -3.82, 22.5], [-8.98, -10.15, 22.78], [-2.99, -5.18, 23.67], [-2.99, -0.44, 23.89], [-1.0, -2.25, 24.67], [-2.99, -8.03, 25.61], [-8.99, -6.15, 26.35], [-8.97, -10.93, 26.67], [-3.01, -4.35, 27.46], [-11.0, -9.43, 27.81], [-0.98, -1.59, 28.41], [-8.99, -7.31, 28.75], [-3.0, -0.49, 29.79], [-3.04, -5.46, 29.83], [-9.0, -3.55, 30.47], [-7.37, -7.88, 42.88], [-9.36, -8.71, 40.86], [-7.36, -9.52, 38.74], [-9.1, -7.61, 36.76], [-7.04, -7.87, 34.58], [-8.88, -9.4, 32.58], [-3.37, -6.22, 42.88], [-5.37, -7.05, 40.86], [-3.37, -7.86, 38.74], [-5.23, -5.83, 36.62], [-2.97, -6.46, 34.7], [-4.93, -7.64, 32.53], [-7.37, -4.55, 42.88], [-9.36, -5.39, 40.86], [-7.36, -6.2, 38.74], [-9.23, -4.16, 36.67], [-7.37, -4.48, 34.41], [-8.87, -6.35, 32.61], [-3.37, -2.89, 42.88], [-5.37, -3.72, 40.86], [-3.37, -4.54, 38.74], [-5.14, -2.66, 36.76], [-3.18, -2.66, 34.52], [-4.8, -4.63, 33.12], [-7.37, -1.23, 42.88], [-1.38, -2.06, 40.86], [-7.36, -2.87, 38.74], [-1.19, -0.9, 36.67], [-6.83, -1.05, 34.84], [-0.81, -2.28, 32.91], [-7.37, -11.2, 42.88], [-5.37, -0.4, 40.86], [-3.37, -1.21, 38.74], [-9.2, -10.76, 36.68], [-7.03, -11.04, 34.61], [-4.88, -0.84, 32.6], [-3.37, -9.54, 42.88], [-5.37, -10.37, 40.86], [-11.36, -11.18, 38.74], [-5.14, -9.24, 36.72], [-11.18, -9.53, 34.43], [-5.03, -10.88, 32.44]], "relaxed_positions_A": [[-6.99, -9.42, 7.52], [-5.0, -11.11, 8.4], [-5.0, -6.36, 8.34], [-6.99, -1.55, 9.52], [-6.99, -7.59, 9.58], [-4.99, -3.76, 10.5], [-4.99, -10.14, 10.77], [-6.99, -5.22, 11.6], [-6.99, -0.42, 11.85], [-4.99, -2.25, 12.67], [-6.99, -8.07, 13.63], [-4.99, -6.26, 14.41], [-4.99, -11.0, 14.62], [-6.99, -4.33, 15.51], [-6.99, -9.64, 15.79], [-4.99, -2.0, 16.51], [-4.99, -7.3, 16.79], [-6.99, -0.63, 17.68], [-6.99, -5.38, 17.89], [-4.99, -3.57, 18.67], [-6.99, -9.39, 19.62], [-4.99, -11.2, 20.4], [-4.99, -6.45, 20.62], [-6.99, -1.49, 21.5], [-6.99, -7.81, 21.79], [-4.99, -3.82, 22.5], [-4.99, -10.15, 22.78], [-6.99, -5.18, 23.67], [-6.99, -0.44, 23.89], [-4.99, -2.25, 24.67], [-7.01, -8.05, 25.62], [-5.01, -6.13, 26.38], [-5.0, -10.95, 26.66], [-7.0, -4.36, 27.47], [-7.0, -9.5, 27.8], [-5.0, -1.64, 28.4], [-5.0, -7.3, 28.77], [-6.98, -0.53, 29.83], [-7.01, -5.39, 29.93], [-5.02, -3.59, 30.6], [-10.98, -9.42, 7.52], [-8.99, -11.11, 8.4], [-8.99, -6.36, 8.34], [-2.99, -1.55, 9.52], [-3.0, -7.59, 9.58], [-8.99, -3.76, 10.5], [-8.98, -10.14, 10.77], [-3.0, -5.22, 11.6], [-3.0, -0.42, 11.85], [-1.0, -2.25, 12.67], [-2.99, -8.07, 13.63], [-8.98, -6.26, 14.41], [-8.98, -11.0, 14.62], [-2.99, -4.33, 15.51], [-10.98, -9.64, 15.79], [-1.0, -2.0, 16.51], [-8.98, -7.3, 16.79], [-2.99, -0.63, 17.68], [-2.99, -5.38, 17.89], [-8.98, -3.57, 18.67], [-10.98, -9.39, 19.62], [-8.98, -11.2, 20.4], [-8.98, -6.45, 20.62], [-2.99, -1.49, 21.5], [-2.99, -7.81, 21.79], [-8.98, -3.82, 22.5], [-8.98, -10.15, 22.78], [-2.99, -5.18, 23.67], [-2.99, -0.44, 23.89], [-1.0, -2.25, 24.67], [-3.0, -8.04, 25.62], [-8.99, -6.14, 26.41], [-8.99, -10.98, 26.67], [-3.02, -4.36, 27.47], [-10.99, -9.46, 27.8], [-0.98, -1.64, 28.41], [-9.0, -7.31, 28.78], [-3.0, -0.53, 29.81], [-3.07, -5.45, 29.88], [-9.02, -3.55, 30.53], [-7.29, -8.0, 42.89], [-9.29, -8.83, 40.87], [-7.29, -9.64, 38.75], [-9.08, -7.57, 36.8], [-6.97, -7.9, 34.58], [-8.8, -9.49, 32.49], [-3.3, -6.34, 42.89], [-5.3, -7.17, 40.87], [-3.3, -7.98, 38.75], [-5.22, -5.8, 36.62], [-2.96, -6.62, 34.67], [-4.99, -7.63, 32.37], [-7.29, -4.67, 42.89], [-9.29, -5.51, 40.87], [-7.29, -6.32, 38.75], [-9.23, -4.09, 36.7], [-7.43, -4.41, 34.36], [-8.81, -6.43, 32.64], [-3.3, -3.01, 42.89], [-5.3, -3.84, 40.87], [-3.3, -4.66, 38.75], [-5.09, -2.67, 36.8], [-3.17, -2.64, 34.48], [-4.78, -4.74, 33.22], [-7.29, -1.35, 42.89], [-1.31, -2.18, 40.87], [-7.29, -2.99, 38.75], [-1.17, -0.85, 36.69], [-6.74, -1.1, 34.9], [-0.78, -2.1, 32.89], [-7.29, -11.32, 42.89], [-5.3, -0.52, 40.87], [-3.3, -1.33, 38.75], [-9.21, -10.63, 36.7], [-7.04, -11.05, 34.61], [-4.87, -0.89, 32.6], [-3.3, -9.66, 42.89], [-5.3, -10.49, 40.87], [-11.28, -11.3, 38.75], [-5.09, -9.26, 36.74], [-11.19, -9.61, 34.31], [-5.16, -10.75, 32.31]], "largest_force_eV_per_A": 0.043}, "notes_on_the_results": {"warnings": ["The joined cell has rearranged, moving an atom of Sn in Sn by 1.2 Å, and another search could end elsewhere.", "In the joined cell, through much of the slab of Sn, some distances between neighbours have changed by about 0.4 Å beyond any strain, so it may no longer have the structure that is named."]}, "run_times": ["structure search with the learned potential PET-MAD and D3 (122 atoms): 183 s on 16 vCPUs (AMD EPYC).", "r²SCAN+rVV10 potentials and edges of a bulk crystal in our DFT code (20 atoms): 27 s on 16 vCPUs (AMD EPYC).", "HSE06 band edges of a bulk crystal in our DFT code (20 atoms): 43 s on 16 vCPUs (AMD EPYC).", "r²SCAN+rVV10 relaxation of a slab in our DFT code, 3 runs (42 to 122 atoms): 73 to 369 s each on 16 vCPUs (Intel Xeon).", "r²SCAN+rVV10 single point of a slab in our DFT code, 3 runs (42 to 122 atoms): 69 to 887 s each on 16 vCPUs (Intel Xeon)."]}